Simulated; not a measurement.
{"property": "local vibrational modes of a defect", "host": "rock-salt MgO", "formula": "MgO", "defect": "C on a site of O", "symbol": "C_O", "charge": "+4", "space_group_of_the_host": "Fm-3m", "series": ["Local modes of an atom on a site of O in rock-salt MgO", "Local modes of C_O in rock-salt MgO, by charge", "Local modes of C_O(+4) across hosts"], "method": "Every value is calculated by DFT, and not measured, in the plane-wave PAW program VASP 6.6.1, and is in the meta-GGA r²SCAN unless it's under another method's name. The cell has 78 sites, on the lattice of r²SCAN in our DFT code, with one mean-value k-point, a cutoff of 500 eV and the PAW files C_GW_new, Mg and O_GW_new. Its charge has a uniform background, and its forces no correction for that. Each run began with a rough one in PBEsol, from neutral atoms, whose mismatch in charge can set off a BRMIX warning there. The form and spin that it starts from were the lowest at this charge in HSE06, in a search of many sites, shapes and spins in our DFT code, in which this charge is stable for some Fermi levels. That leaves out states whose carrier spreads into the host's bands. Such a search misses a lower form in about 4% of cases. r²SCAN relaxed that start, and moved the light atom (C#1) by ±0.02 Å along three axes. The other force constants began as the perfect supercell's in r²SCAN, with guessed springs for new bonds. Those that a local mode needs were then calculated, by further moves along it, until at least 95% of it lay along calculated moves. That analysis is by our own code. To compare methods, the screened hybrid HSE06 and the GGAs PBEsol and RPBE were each set to relax the defect in that cell, and to move it there along the highest of those modes, up to three (only the highest of a degenerate set), allowing for a small change in their shape. All keep that one lattice. Each method's own would change its values. There is no dispersion term, spin–orbit coupling, temperature or zero-point expansion of the lattice.", "lab_check": "For modes of heavier atoms, r²SCAN passed a check against 45 measured lines in semiconductors, with none in an oxide. It found no mode for one. Its harmonic values of the rest were 2.0% off on average and 9% at worst, and its changes between defects in one host were 8% off, with the right sign in 269 of the 270 that were over 3%. HSE06 was about 2% off, and PBEsol and RPBE 3 to 4% too low. Over both H and heavier atoms, 45 isotope shifts were 4.6% off. Most of the measured lines were read in abstracts, reviews and tables, and no mode in a gap of the host's bands was among them.", "known_error": "In 95 defects in oxides, nitrides and other crystals with wide gaps, a cell of about twice this size changed local modes by 0.5% on average and 2.6% at most, but for one that relaxed otherwise. A 2×2×2 k-mesh changed those of about 120 defects by 0.2% on average and 3% at most. Harder PAW files at 950 eV changed 115 defects' modes by 0.5% on average and 7% at most. Moving every atom changed three defects' by at most 0.2%. A mode near a band's edge can count as local in one cell and not in another, and one can be missed if it's weakly localised, above all in a gap, or if it lies mostly on a displaced neighbour. Under 1,000 cm⁻¹ HSE06's values, which come from its forces, are now and then rough. ", "definitions": "A local mode here lies outside the perfect crystal's phonon bands (over 1% above their top, or in a gap and 2.5% clear of them), and has at least 30% of its kinetic energy on the light atoms and their neighbours. The defect's other atoms may have modes of their own, which are given apart, and only where they were calculated and lie over 2% above the bands. The point group is that of the atoms within about 3 Å of the defect, to 0.05 Å. Modes that it makes degenerate are given as one, at their mean, since the cell's shape and its k-points can split them, and can lower the point group too. Wavenumbers are harmonic unless they're called anharmonic, and are for each element's commonest isotope. Whether a mode shows in infrared absorption or Raman scattering isn't calculated. A light atom's force constants and own wavenumbers are with every other atom held, along its three principal axes, and aren't lines of a spectrum. Its quartiles are those of the wavenumbers among which its kinetic energy along that axis is shared once all atoms move. Inside the host's bands these are rough, since they rest mostly on the perfect crystal's force constants, and are no sharp lines. A small v is a vacancy.", "structure_in_r²SCAN": {"shape": "One C lies between the sites, with 3 O at 1.47 Å and 4 Mg at 2.14 to 2.22 Å. A 6-fold site of O is empty, 1.77 Å from the C.", "point_group": "C3v", "atoms_Å": {"C#1": "0.000 0.000 0.000", "O#2": "-0.777 0.881 0.878", "O#3": "0.875 -0.781 0.880", "O#4": "0.882 0.877 -0.780", "Mg#5": "-1.198 1.291 -1.210", "Mg#6": "1.296 -1.194 -1.210", "Mg#7": "-1.196 -1.200 1.304", "Mg#8": "1.275 1.285 1.288"}, "largest_force_left_eV/Å": 0.008}, "electrons_in_r²SCAN": {"net_spin_μB": 0, "least_gap_within_one_spin_at_the_k_point_eV": 4.58, "energies_of_other_net_spins_above_it_unrelaxed_eV": {"2 μB": 4.13}}, "top_of_the_host's_phonon_bands_in_r²SCAN": "703 cm⁻¹, from the force constants of a perfect cell of 160 sites. Those lack the long-range field of the longest longitudinal optical waves, which may lie higher, or in a gap. Without that field a gap among the optical bands can also close, and a mode in it then isn't listed.", "local_modes": [{"r²SCAN_wavenumber_cm⁻¹": 962, "degeneracy": 1, "lies": "37% above the host's phonon bands", "shares_of_its_kinetic_energy": {"C#1": 0.73, "O#3": 0.08, "O#2": 0.07, "O#4": 0.07}, "moves_for_a_longest_of_1": {"C#1": "-0.57 -0.57 -0.59", "O#2": "0.04 0.19 0.19", "O#3": "0.19 0.04 0.20", "O#4": "0.19 0.19 0.04", "Mg#5": "0.01 -0.06 0.01", "Mg#6": "-0.06 0.01 0.00", "Mg#7": "0.00 0.00 -0.06", "Mg#8": "0.05 0.05 0.05"}, "changes_of_bonds_with_those_moves": {"C#1–O#3": 0.61, "C#1–O#2": 0.6, "C#1–O#4": 0.58, "C#1–Mg#5": -0.36, "C#1–Mg#6": -0.35, "C#1–Mg#7": -0.32, "C#1–Mg#8": 1.09}, "direction_of_C#1's_move": "1° from a ⟨111⟩ direction", "isotopes_in_r²SCAN": [{"change": "¹³C in place of ¹²C at C#1", "wavenumber_cm⁻¹": 934, "shift_cm⁻¹": -27.5}], "by_method_cm⁻¹": {"r²SCAN": 962, "HSE06": 996, "PBEsol": 940, "RPBE": 929}, "methods'_range_as_%_of_their_mean": 7.0}, {"r²SCAN_wavenumber_cm⁻¹": 860, "degeneracy": 2, "split_in_this_cell_into_cm⁻¹": [861, 860], "lies": "22% above the host's phonon bands", "shares_of_its_kinetic_energy": {"C#1": 0.66, "O#4": 0.06, "O#2": 0.06, "O#3": 0.06, "Mg#5": 0.03, "Mg#6": 0.03, "Mg#7": 0.03}, "isotopes_in_r²SCAN": [{"change": "¹³C in place of ¹²C at C#1", "wavenumber_cm⁻¹": 838, "shift_cm⁻¹": -22.0}], "by_method_cm⁻¹": {"r²SCAN": 861, "HSE06": 921, "PBEsol": 871, "RPBE": 844}, "methods'_range_as_%_of_their_mean": 8.9}], "light_atoms_in_r²SCAN": [{"atom": "C#1", "neighbours_Å": {"O#3": 1.467, "O#2": 1.467, "O#4": 1.468, "Mg#5": 2.136, "Mg#6": 2.138, "Mg#7": 2.138, "Mg#8": 2.221}, "principal_axes": [{"axis": "-0.57 -0.57 -0.59", "force_constant_eV/Å²": 31.8, "own_wavenumber_cm⁻¹": 849, "quartiles_cm⁻¹": [650, 960, 960]}, {"axis": "0.32 -0.82 0.48", "force_constant_eV/Å²": 23.8, "own_wavenumber_cm⁻¹": 735, "quartiles_cm⁻¹": [480, 860, 860]}, {"axis": "-0.76 0.08 0.65", "force_constant_eV/Å²": 23.8, "own_wavenumber_cm⁻¹": 734, "quartiles_cm⁻¹": [520, 860, 860]}]}], "bonds_by_method_Å": {"mean from C#1 to O#3, O#2 and O#4": {"r²SCAN": 1.467, "HSE06": 1.45, "PBEsol": 1.46, "RPBE": 1.477}}, "host_crystal": {"primitive_cell_Å": ["2.1019 -2.1019 0.0000", "-2.1019 0.0000 -2.1019", "2.1019 2.1019 0.0000"], "supercell_matrices": {"78 sites": [[-1, 3, 1], [1, 3, 4], [4, 3, 2]]}}, "run_times": ["r²SCAN relaxation, force constants and local modes, in VASP, in the small cell (78 atoms): 8,777 s on 16 vCPUs (Intel Xeon).", "HSE06 relaxation and displacements, in VASP, in the small cell (78 atoms): 1,251 s on 32 vCPUs (AMD EPYC).", "PBEsol relaxation and displacements, in VASP, in the small cell (78 atoms): 164 s on 16 vCPUs (Intel Xeon).", "RPBE relaxation and displacements, in VASP, in the small cell (78 atoms): 178 s on 16 vCPUs (AMD EPYC).", "r²SCAN single point at another spin, in VASP, in the small cell (78 atoms): 94 s on 16 vCPUs (Intel Xeon)."]}